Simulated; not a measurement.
{"reaction": "WCl5 + Si(OH)2(OSiH3)2 → W(OSi(OH)(OSiH3)2)Cl4 + HCl", "site": "Si(OH)2(OSiH3)2 stands for a geminal silanol. The surface is silica.", "what": "Exchange. It breaks W–Cl and H–O, and makes W–O and H–Cl.", "about": "In area-selective deposition, unwanted growth often starts at a few sites or flaws of the surface that should stay bare. This is one first reaction at such a site, of a precursor, a fragment of one, an inhibitor, a co-reactant or a by-product. The second reactant is a small molecule that stands for one site of a surface, and its other groups only cap the bonds that would go on into the solid. It's free in the gas, so it lacks the solid's stiffness, crowding and neighbouring sites, and a cap that bends round and binds can set a value or a trend. Each molecule is taken as a monomer, though some dimerise, as many of Al's do. The entropies and rates are those of two free molecules, so they don't give a chance of sticking to a surface. The reaction was listed by rule, so the same pair may react faster in another way, and its molecules may never have been made. A complex may be held by a cap, and needn't be the lowest. Formulas show which atoms were joined at the start, and no multiple bonds.", "method": {"program": "PySCF 2.15.1, in Gaussian basis sets with density fitting. Elements beyond Kr have scalar-relativistic core potentials, and lighter ones no relativity.", "search": "The learned potential OrbMol-v2 searched each molecule's shapes, conformers and spins. It sought the path from random guesses with the bonds half made, and by drawing the free molecules together, and followed each saddle down on both sides. Isomers of one complex are taken to interconvert freely.", "structures": "The lowest few forms of each molecule and the lowest path's saddles were relaxed in ωB97X-D3(BJ), in def2-TZVP with def2-SVP on C and H. So were that path's intermediates, and the reactants' complex and the deepest one where the potential binds them by over 34 kJ/mol, in one whole spin. That functional also gave the harmonic vibrations (by finite differences), the dipoles, the Mayer bond orders and the Hirshfeld charges, whose free atoms are spherical, spin-restricted Hartree–Fock ones.", "energies": "Single points on those structures in def2-TZVPD, with no counterpoise correction. ωB97M-V is the main method, and each molecule has the spin that is lowest in it. Open shells are unrestricted, and so is a singlet saddle, pair's complex or molecule with a partly filled d shell, where ωB97X-D3(BJ) finds that lower. Those states were tested for stability only in that functional, from which the others start. The d⁰ molecules of Cr, Ru and Os were tested too, unless a doubt says otherwise, but are taken as open shells only where all four functionals prefer that by 8 kJ/mol or more, since exact exchange favours it. Other singlet molecules are restricted and untested. r²SCAN has no exact exchange, and usually puts barriers too low. Spin–orbit coupling is left out, but for the levels of free O, OH and halogen atoms, which are from separate first-order PBE0 runs in our DFT code.", "thermal_terms": "Ideal gases at 1 bar, of rigid rotors with unscaled harmonic vibrations, each in one conformer. The entropy of modes under about 100 cm⁻¹ is damped by Grimme's formula. All the methods share these terms.", "rates": "Transition-state theory from the free reactants over each saddle, with Eckart's tunnelling. That is in series with their meeting, as hard spheres 5 Å across, and with the products' parting, by detailed balance with such a meeting (or for a single product, with its falling apart at kT/h). They're forward rates, in the limit of high pressure, with any complex in a steady state. An error of 10 kJ/mol changes one eightfold at 300 °C. The shared entropies' error can be tenfold too, and isn't in the spread."}, "known_errors": ["Against measurements on small molecules, ωB97M-V missed three of our five marks. Its reaction enthalpies are off by 7 kJ/mol on average (8%) in 27 cases with no transition metal, which passed, and by 20 (24%) in 14 with one, which missed. Its 16 rates of abstraction are off threefold on average, which passed. Its 12 other rates are off twentyfold, and their changes between like cases by 106%, which missed. The worst are its only two of transition metals: Ti(NMe2)4 with NH3 is ten million times too slow, for no known reason, and Fe(CO)4 with H2, which changes spin, 20,000 times too fast. Its 20 activation energies are off by 7 kJ/mol (42%), which missed. In that order CCSD(T), which lacks that Ti case, is off by 6%, 16%, elevenfold, eightfold and 21%. Four more cases have no calculated rate. Nearly all the rates are of silanes and germanes, and none is of Mo, W, Ru, Rh or Ir, nor of an exchange between centres, a silylation, an addition to an oxo or a transfer of O.", "In 47 random cases with a rate, most of them small, a separate search from other random starts gave one over ten times higher in 1 (2%), by 300,000 times, and over ten times lower in 2.", "DFT refines only the potential's lowest saddle for a stage, unless that fails. ", "No site's model was checked against a measurement on a surface. So a small difference between two sites may be chance."], "molecules": {"WCl5": {"spin": "doublet", "reacting_bonds": ["W–Cl 2.30 Å, order 1.10"], "charges_e": ["W +0.51"], "dipole_D": 0.77, "symmetry_number": 6}, "Si(OH)2(OSiH3)2": {"spin": "singlet", "reacting_bonds": ["H–O 0.96 Å, order 0.93"], "dipole_D": 1.16, "symmetry_number": 1}, "W(OSi(OH)(OSiH3)2)Cl4": {"spin": "doublet", "reacting_bonds": ["W–O 1.79 Å, order 1.29"], "charges_e": ["W +0.61"], "dipole_D": 2.04, "symmetry_number": 1}, "HCl": {"spin": "singlet", "reacting_bonds": ["H–Cl 1.28 Å, order 0.99"], "dipole_D": 1.26, "symmetry_number": 1}}, "reaction_enthalpy_at_298_K_kJ_mol": {"ωB97M-V": -58.3, "PW6B95-D3(BJ)": -53.1, "PBE0-D3(BJ)": -47.8, "r²SCAN-D4": -45.9, "range": "12.4 kJ/mol, 24% of their mean size", "signs": "agree"}, "of_which_zero_point_kJ_mol": -7.5, "reaction_entropy_at_298_K_J_mol_K": -47.7, "ωB97M-V_reaction_free_energy_at_1_bar_kJ_mol": {"100 °C": -40.1, "200 °C": -34.8, "300 °C": -29.5, "400 °C": -24.2}, "paths": [{"whole_spin": "doublet", "tries": 224, "path": "The lowest found. A lower one may exist.", "stages": [{"saddle_between": "the reactants' complex and the products' complex, by descents on the potential, whose saddle is like this one", "imaginary_mode_cm-1": "1007i", "enthalpy_over_the_free_reactants_at_298_K_kJ_mol": {"ωB97M-V": -20.2, "PW6B95-D3(BJ)": -19.8, "PBE0-D3(BJ)": -22.3, "r²SCAN-D4": -24.8, "range": "5.0 kJ/mol, 23% of their mean size", "signs": "agree"}, "of_which_zero_point_kJ_mol": -7.4, "entropy_at_298_K_J_mol_K": -205.8, "parting": ["W–Cl 2.59 Å, order 0.54", "H–O 1.29 Å, order 0.30"], "forming": ["W–O 1.96 Å, order 0.78", "H–Cl 1.49 Å, order 0.59"], "charge_on_the_first_reactants_atoms_e": 0.0, "spin_on_them": 0.99, "structure_Å": "W 0.00 0.00 0.00; Cl 0.91 -1.24 1.61; Cl 2.16 1.42 0.13; Cl -1.97 -0.98 -0.43; Cl -1.00 1.45 1.46; Cl 1.02 -1.35 -1.64; O 0.00 1.41 -1.36; H 1.13 1.79 -0.88; Si -0.20 1.46 -3.04; O -1.11 0.21 -3.51; H -0.80 -0.68 -3.30; O -0.99 2.81 -3.36; Si -2.53 3.36 -3.08; H -2.45 4.81 -2.79; H -3.37 3.11 -4.28; H -3.09 2.63 -1.91; O 1.28 1.52 -3.64; Si 2.56 0.61 -4.17; H 3.51 0.40 -3.06; H 3.21 1.37 -5.26; H 2.06 -0.69 -4.69"}], "lowest_complexes_found": [{"what": "the reactants' complex", "enthalpy_over_the_free_reactants_at_298_K_kJ_mol": {"ωB97M-V": -87.9, "PW6B95-D3(BJ)": -89.0, "PBE0-D3(BJ)": -83.6, "r²SCAN-D4": -82.0, "range": "7.0 kJ/mol, 8% of their mean size", "signs": "agree"}, "entropy_at_298_K_J_mol_K": -192.1, "parting": ["W–Cl 2.31 Å, order 1.07", "H–O 0.97 Å, order 0.89"], "forming": ["W–O 2.18 Å, order 0.39", "H–Cl 2.74 Å, order 0.00"], "charge_on_the_first_reactants_atoms_e": -0.13, "spin_on_them": 0.98}]}], "rates": {"°C": [100, 200, 300, 400], "log10_rate_constant_cm3_per_molecule_and_s": {"ωB97M-V": [-14.4, -14.8, -15.1, -15.3], "PW6B95-D3(BJ)": [-14.5, -14.9, -15.1, -15.3], "PBE0-D3(BJ)": [-14.1, -14.6, -14.9, -15.1], "r²SCAN-D4": [-13.8, -14.3, -14.7, -14.9], "range": [0.7, 0.6, 0.4, 0.4]}, "ωB97M-V_log10_chance_per_collision": [-4.7, -5.2, -5.5, -5.7], "ωB97M-V_limited_at_300_°C_by": "a saddle", "ωB97M-V_tunnelling_factor_at_the_highest_saddle": [1.0, 1.0, 1.0, 1.0]}, "doubts": ["An open 5d shell has strong spin–orbit coupling, which is left out, and can move these energies by tens of kJ/mol.", "Some of these results are doubtful; see the notes after them."], "notes_on_the_results": {"doubts": ["Its highest saddle lies below the free reactants in electronic energy, where transition-state theory overstates the rate. No barrier was sought on the way into the complex before it."]}, "run_times": ["search over shapes, conformers and spins, with the learned potential OrbMol-v2, 4 runs (2 to 19 atoms): 10 to 127 s each on 4 vCPUs (AMD EPYC).", "ωB97X-D3(BJ) relaxations and vibrations, and single points in four functionals, in PySCF (6 atoms): 1,793 s on 16 vCPUs (AMD EPYC).", "ωB97X-D3(BJ) relaxations and vibrations, and single points in four functionals, in PySCF (15 atoms): 1,181 s on 8 vCPUs (AMD EPYC).", "ωB97X-D3(BJ) relaxations and vibrations, and single points in four functionals, in PySCF (19 atoms): 6,775 s on 32 vCPUs (Intel Xeon).", "ωB97X-D3(BJ) relaxations and vibrations, and single points in four functionals, in PySCF (2 atoms): 8 s on 4 vCPUs (AMD EPYC).", "search for a reaction's path, with the learned potential OrbMol-v2, 2 runs (21 atoms): 549 to 630 s each on 16 vCPUs (AMD EPYC, Intel Xeon).", "ωB97X-D3(BJ) saddle search and vibrations, and single points in four functionals, in PySCF (21 atoms): 5,229 s on 32 vCPUs (AMD EPYC).", "ωB97X-D3(BJ) relaxation of a complex, its vibrations, and single points in four functionals, in PySCF (21 atoms): 12,621 s on 32 vCPUs (AMD EPYC)."]}